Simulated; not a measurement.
{"formula": "Cm2SiBr2", "space_group": "P-3m1", "property": "magnetic ground state among collinear orders", "method": {"name": "r²SCAN+rVV10", "program": "dft", "known_error": "On compounds of Ce, Yb and the actinides in our tests, it told rightly whether a magnet has a net moment or is an antiferromagnet in 29 of 41, and gave moments to 30 of 43 that have no magnetic order."}, "notes": ["The moments are spins alone, and a site's is that within a sphere whose radius is about 0.4 of its atom's shortest bond.", "The values with spin–orbit coupling rest on a further run, with no atom moved and the spins started along c. All the others leave it out.", "The polarisation is averaged over about 0.1 eV.", "Nearly all the compounds of Cm from which the hull is built are copies of like elements' compounds, so a missing competing phase is likelier than usual.", "Without a U, r²SCAN+rVV10 can turn an insulating oxide or halide with moments into a metal."], "caution": "Some of these results are doubtful; see the notes after them.", "structure": {"cell": {"a": 4.177, "c": 9.891}, "sites": [["Cm", "2d", "1/3", "2/3", 0.1649], ["Si", "1a", 0, 0, 0], ["Br", "2d", "1/3", "2/3", 0.655]], "relaxed_in": "r²SCAN+rVV10", "starting_structure": "a guess, made by putting other elements into another crystal's structure, with its cell estimated from like compounds, by learned potentials and a fit to DFT's volumes"}, "values": {"magnetic_order": "ferromagnetic", "kind_of_order_is_decided_in_this_method": false, "net_moment_μB_per_formula_unit": 14.0, "magnetisation_T": 1.09, "site_moments_μB": {"Cm": 6.78, "Si": -0.15}, "spin_polarisation_at_fermi_level_percent": 100, "whole_band_gap_of_the_insulating_spin_eV": 0.92, "with_spin_orbit": {"sizes_of_spin_moments_μB": {"Cm": 6.6, "Si": 0.16}, "net_spin_moment_μB_per_formula_unit": 13.67}, "without_it_on_the_same_k_points": {"sizes_of_spin_moments_μB": {"Cm": 6.77, "Si": 0.15}, "net_spin_moment_μB_per_formula_unit": 14.0}, "list_of_orders": [{"order": "parallel spins", "energy_meV_per_magnetic_atom": 0}, {"order": "spins opposed in none of the Cm–Cm pairs at 4.06 Å and all at 7.06 Å", "energy_meV_per_magnetic_atom": 0.1}, {"order": "spins opposed in 1/3 of the Cm–Cm pairs at 4.06 Å and 1/3 at 7.06 Å", "energy_meV_per_magnetic_atom": 0.4}, {"order": "spins opposed in 1/3 of the Cm–Cm pairs at 4.06 Å and 2/3 at 7.06 Å", "energy_meV_per_magnetic_atom": 0.4}, {"order": "spins opposed in all of the Cm–Cm pairs at 4.06 Å and all at 7.06 Å", "energy_meV_per_magnetic_atom": 3.3}]}, "ground_state": {"method": "r²SCAN+rVV10", "program": "dft", "energy_above_hull_meV_per_atom": 8}, "notes_on_the_results": {"notes": ["By their coarse meshes of k-points, the list's energies can be several meV off.", "The magnetic order is undecided, since the lowest states are too close to rank with confidence. One of them has opposed spins and no net moment, and the values are for another.", "No state is clearly lower than this one, of those found from eight collinear starts. The list's distances and energies, per Cm, are from rougher runs with fewer k-points, on the structure relaxed from parallel spins. With the two compared states relaxed and with the full k-points, the best other state (spins opposed in 1/3 of the pairs at 4.06 Å and 1/3 at 7.06 Å) lies 0.3 meV per Cm lower. That is so slight that parallel spins are shown by convention. The gap depends on the order: in r²SCAN+rVV10 and on the same k-points, another state, with opposed spins and no net moment, has a gap of 0.23 eV. The list leaves out further states, from +3.4 up.", "It is a half-metal, with its gap in the minority spin.", "r²SCAN+rVV10 can choose the wrong magnetic order in a metal."]}}